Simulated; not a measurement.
{"formula": "Ag3SbF12", "space_group": "P-1", "property": "a calculation that gave no result", "of": {"calculation": "magnetocrystalline anisotropy", "settings": {"functional": "r2SCAN", "self-consistent": false}}, "method": {"name": "magnetocrystalline anisotropy, for the crystal as relaxed in r²SCAN", "program": "dft"}, "notes": ["The remaining notes are on the crystal's structure and ground state.", "r²SCAN can choose the wrong magnetic order, or give one to a crystal that really has none."], "caution": "The crystal's structure or ground state is in some doubt; see the notes after the results.", "structure": {"cell": {"a": 5.321, "b": 5.751, "c": 7.857, "alpha": 80.23, "beta": 84.71, "gamma": 87.17}, "sites": [["Ag", "1a", 0, 0, 0], ["Ag", "1b", 0, 0, 0.5], ["Ag", "1e", 0.5, 0.5, 0], ["Sb", "1h", 0.5, 0.5, 0.5], ["F", "2i", 0.1045, 0.0048, 0.7432], ["F", "2i", 0.186, 0.6654, 0.0718], ["F", "2i", 0.2332, 0.3583, 0.414], ["F", "2i", 0.336, 0.2019, 0.0571], ["F", "2i", 0.2991, 0.5129, 0.708], ["F", "2i", 0.3686, 0.8062, 0.4087]], "relaxed_in": "r²SCAN", "starting_structure": "a guess, made by putting other elements into another crystal's structure, and relaxing or resizing it with learned potentials"}, "ground_state": {"method": "r²SCAN", "program": "dft", "energy_above_hull_meV_per_atom": 2, "magnetic_order": "ferrimagnetic"}, "notes_on_the_results": {"notes": ["The anisotropy is not settled, since second variation couldn't be solved, and self-consistent runs alone aren't made for an order of so low a symmetry. The finest k-mesh has 75 points, with a smearing of 0.05 eV.", "The remaining notes are on the crystal's structure and ground state.", "Its opposed Ag moments are equal, as in an antiferromagnet, and it counts as ferrimagnetic only because no symmetry relates their sites.", "Without a U, the gap in r²SCAN of a compound with moments on an open d shell can be several times too narrow."]}, "run_times": {"this_calculation": ["r²SCAN single point with force-theorem magnetic anisotropy, stopped by an error (16 atoms, 75 k-points, spin-polarised): 56 s on 16 vCPUs (Intel Xeon).", "r²SCAN single point (16 atoms, 75 k-points, spin-polarised): 33 s on 16 vCPUs (AMD EPYC).", "pymatgen, Ewald sums of magnetic dipoles: 1 s on 4 vCPUs (AMD EPYC).", "Together these used 24 vCPU-minutes."]}}